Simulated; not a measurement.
{"material": "Fm-3m Mg₂Si(110) on I-42d AgAlTe₂(101)", "family": "junctions of semiconductors and insulators", "design": {"substrate": "AgAlTe2", "film": "Mg2Si", "fit": 1}, "method": "One abrupt interface between two stoichiometric slabs in vacuum, at 0 K, with the film strained to the substrate. Indices are on the axes of each space group's standard setting. Each crystal was relaxed beforehand in r²SCAN+rVV10 in VASP. The learned potential PET-MAD ranked its faces and endings, and with D3 chose the arrangement, and but for magnetic metals and some other magnets set the film's thinning and inner displacements and each slab's far face, which DFT holds as they are. r²SCAN+rVV10 in our DFT code (PAW, 480 eV, dipole correction) relaxed up to 6 Å on each side of the interface, and the same atoms of each slab alone, for up to three pairs of endings. The values are those of the pair with the highest work of separation less the cost of its two cuts, which is the potential's less what the bare slabs gain in DFT. Band edges are those of the unstrained bulk crystals in HSE06, plus any spin–orbit shift from r²SCAN in VASP, lined up by the atoms' potentials in each slab's middle, and followed to the interface along any field there.", "check_against_measurements": {"summary": "The valence offsets were compared with published measurements on 103 pairs, whatever face was measured, and the conduction offsets on 40, many of them derived from measured gaps. They were 0.91 and 0.93 eV off (root mean square). Half of the valence offsets were within 0.38 eV, but 19 missed by over 1 eV, and the worst by 3.9 eV. Sorted afterwards, those with a face that is said to be made neutral by a partly filled plane, or with a warning of a field, did no better than predicting no change, and those with a gap of over 6 eV were about 1.2 eV off. The work and the dipole are unchecked. About a fifth of the library was added after this comparison: most of its magnets, ordered alloys and semimetals, every crystal of over 24 atoms, and those with Pr, Nd or a noble gas.", "properties": {"valence offset": {"bar": "missed, with a mean error in a change of 0.92 eV, against a bar of 0.35 and 1.76 for predicting no change", "least_change_taken_as_resolved": "0.95 eV"}, "conduction offset": {"bar": "missed, with a mean error in a change of 0.70 eV, against a bar of 0.35 and 1.42 for predicting no change", "least_change_taken_as_resolved": "0.95 eV"}}}, "known_limit": "Our DFT code often warns that a k-mesh, which is shifted off Γ, lacks the crystal's symmetry. For 107 bulk crystals with that warning, the HSE06 gaps were within 0.1 eV of VASP's. Its effect on the slabs is untested.", "warnings": ["Nothing tests how far the two crystals would react in time, or whether this interface could be grown. Other faces, endings or oxygen contents can give very different values."], "caution": "Some of these results are doubtful; see the notes after them.", "substrate": {"formula": "AgAlTe2", "space_group": "I-42d", "lattice_lengths_A": [6.338, 6.338, 12.03], "face": "(101)", "cells_in_the_ending": 1, "outer_planes_before_relaxing": "Ag, Te at 0.7 Å, Ag at 1.4 Å, Te at 2.2 Å", "on_the_relaxed_bare_face": "each element's outermost atom lies at a depth of 0.0 Å for Te, 0.7 Å for Ag and 2.3 Å for Al", "hse06_gap_eV": 1.96, "r2scan_rvv10_gap_without_spin_orbit_coupling_eV": 1.71, "spin_orbit_coupling_included": true, "bare_ionisation_energy_eV": 5.44, "bare_electron_affinity_eV": 3.47}, "film": {"formula": "Mg2Si", "space_group": "Fm-3m", "lattice_lengths_A": [6.322, 6.322, 6.322], "face": "(110)", "cells_in_the_ending": 1, "outer_planes_before_relaxing": "Mg₂Si, Mg₂Si at 2.2 Å", "on_the_relaxed_bare_face": "each element's outermost atom lies at a depth of 0.0 Å for Si and 0.1 Å for Mg", "note": "The lattice lengths are the unstrained crystal's, and the bare levels the strained film's.", "hse06_gap_eV": 0.54, "r2scan_rvv10_gap_without_spin_orbit_coupling_eV": 0.4, "spin_orbit_coupling_included": false, "bare_ionisation_energy_eV": 4.26, "bare_electron_affinity_eV": 3.73}, "fit": "3 cells of Mg₂Si(110) on 2 of AgAlTe₂(101), with [001] along [010], in 86.2 Å² and 154 atoms; the film is strained by +1.4% and +0.2% in the plane and −0.3% along its normal", "values": {"valence_offset_eV": 0.64, "conduction_offset_eV": -0.79, "work_of_separation_J_per_m2": 0.89, "shortest_distance_across_A": 2.53, "interface_dipole_eV": -0.54, "alignment": "straddling (type I), with the lower conduction edge in Mg₂Si and the higher valence edge in Mg₂Si"}, "standard_errors": {}, "definitions": {"valence_offset_eV": "The film's valence edge less the substrate's.", "conduction_offset_eV": "The film's conduction edge less the substrate's.", "work_of_separation_J_per_m2": "The energy to part the interface into two relaxed slabs, with the film still strained.", "shortest_distance_across_A": "The shortest distance between an atom of the substrate and one of the film.", "interface_dipole_eV": "How far joining raises the film's levels against the substrate's, from where a common vacuum level puts them."}, "search": ["the learned potential PET-MAD, with D3's dispersion, relaxed 32 placings of 2 pairs of endings, and has a work of separation of 0.97 J/m² for this one", "AgAlTe₂ ends, before relaxing and in one cell of its face, in Ag, Te at 0.7 Å, Ag at 1.4 Å, Te at 2.2 Å", "Mg₂Si ends, before relaxing and in one cell of its face, in Mg₂Si, Mg₂Si at 2.2 Å"], "other_endings": ["in the same DFT with AgAlTe₂ ending in Te, Al at 0.6 Å, Te at 1.3 Å, Al at 2.0 Å, which ranks 0.10 J/m² behind: valence offset +0.74 eV, conduction offset −0.69 eV, dipole −0.55 eV and work of separation 0.79 J/m², with a bare ionisation energy of 5.55 eV for AgAlTe₂ and Si–Al nearest across (its joined cell's furthest atom, of Mg, moved 0.95 Å)"], "bonding": "shortest distance across 2.53 Å (Si–Ag, the film's atom first); contacts within 1.17 times their covalent radii and 0.7 Å of both atoms' shortest: Si–Ag 3.5 per nm² at 2.53–2.55 Å, Si–Te 1.2 per nm² at 2.61 Å, Mg–Ag 7.0 per nm² at 2.70–3.10 Å, Mg–Te 3.5 per nm² at 2.86–3.03 Å", "structure": {"cell_A": [[6.338, 0.0, 0.0], [0.0, 13.597, 0.0], [0.0, 0.0, 56.0]], "symbols": "Te Al Te Al Te Ag Te Ag Te Al Te Al Te Ag Te Ag Te Al Te Al Te Ag Te Ag Te Al Te Al Te Ag Te Ag Te Al Te Al Te Ag Te Ag Te Al Te Al Te Ag Te Ag Te Al Te Al Te Ag Te Ag Te Al Te Al Te Ag Te Ag Mg Mg Si Mg Mg Si Mg Mg Si Mg Mg Si Mg Mg Si Mg Mg Si Mg Mg Si Mg Mg Si Mg Mg Si Mg Mg Si Mg Mg Si Mg Mg Si Mg Mg Si Mg Mg Si Mg Mg Si Mg Mg Si Mg Mg Si Mg Mg Si Mg Mg Si Mg Mg Si Mg Mg Si Mg Mg Si Mg Mg Si Mg Mg Si Mg Mg Si Mg Mg Si Mg Mg Si Mg Mg Si Mg Mg Si Mg Mg Si", "substrate_atoms": 64, "positions_from_the_learned_potential_A": [[1.66, 1.18, 6.54], [2.75, 3.09, 7.8], [1.63, 5.38, 7.5], [0.0, 0.51, 8.42], [4.88, 2.64, 9.15], [0.15, 4.86, 9.8], [1.43, 13.58, 10.57], [3.15, 2.06, 11.25], [1.58, 4.2, 12.09], [3.17, 6.21, 12.68], [4.88, 1.48, 13.38], [6.34, 3.55, 14.08], [4.75, 5.56, 14.67], [3.17, 0.89, 15.48], [1.46, 2.96, 16.18], [3.17, 5.03, 16.88], [4.75, 0.36, 17.7], [6.34, 2.37, 18.29], [4.88, 4.44, 18.99], [6.34, 6.51, 19.69], [1.58, 1.72, 20.27], [3.17, 3.84, 21.09], [1.46, 5.91, 21.79], [6.34, 1.18, 22.49], [4.77, 3.33, 23.32], [0.05, 5.31, 23.93], [1.73, 0.6, 24.64], [3.28, 2.61, 25.34], [1.63, 4.61, 26.02], [0.64, 13.23, 27.07], [5.1, 2.03, 27.22], [6.18, 6.15, 27.88], [4.82, 7.98, 6.54], [5.92, 9.89, 7.8], [4.8, 12.18, 7.5], [3.17, 7.31, 8.42], [1.71, 9.44, 9.15], [3.32, 11.66, 9.8], [4.6, 6.78, 10.57], [6.32, 8.86, 11.25], [4.75, 11.0, 12.09], [6.34, 13.01, 12.68], [1.71, 8.28, 13.38], [3.17, 10.35, 14.08], [1.58, 12.36, 14.67], [6.34, 7.69, 15.48], [4.62, 9.76, 16.18], [6.34, 11.83, 16.88], [1.58, 7.16, 17.7], [3.17, 9.17, 18.29], [1.71, 11.24, 18.99], [3.17, 13.3, 19.69], [4.75, 8.51, 20.27], [6.34, 10.64, 21.09], [4.62, 12.71, 21.79], [3.17, 7.98, 22.49], [1.6, 10.12, 23.26], [3.16, 12.15, 23.86], [4.8, 7.31, 24.62], [6.18, 9.51, 25.09], [4.77, 11.56, 25.81], [3.44, 6.66, 27.0], [1.19, 8.65, 27.17], [2.52, 11.14, 27.59], [2.33, 10.88, 49.33], [5.77, 10.88, 49.34], [0.88, 13.14, 49.46], [5.66, 13.14, 47.23], [2.45, 13.15, 47.23], [4.05, 10.88, 47.25], [2.46, 10.88, 44.99], [5.64, 10.88, 44.99], [0.88, 13.14, 44.99], [5.63, 13.15, 42.76], [2.47, 13.15, 42.76], [4.05, 10.88, 42.76], [2.46, 10.88, 40.53], [5.64, 10.88, 40.53], [0.88, 13.14, 40.53], [5.63, 13.15, 38.3], [2.47, 13.15, 38.3], [4.05, 10.88, 38.3], [2.46, 10.88, 36.07], [5.64, 10.88, 36.08], [0.88, 13.14, 36.07], [5.63, 13.15, 33.87], [2.47, 13.14, 33.87], [4.06, 10.88, 33.92], [2.48, 10.92, 31.7], [5.63, 10.89, 31.71], [0.86, 13.16, 31.67], [5.61, 13.03, 29.41], [2.33, 13.16, 29.35], [4.07, 10.91, 29.61], [2.33, 1.81, 49.33], [5.77, 1.81, 49.34], [0.88, 4.08, 49.46], [5.66, 4.08, 47.23], [2.45, 4.08, 47.23], [4.05, 1.81, 47.25], [2.46, 1.82, 44.99], [5.64, 1.81, 44.99], [0.88, 4.08, 44.99], [5.63, 4.08, 42.76], [2.47, 4.08, 42.76], [4.05, 1.81, 42.76], [2.46, 1.82, 40.53], [5.64, 1.81, 40.53], [0.88, 4.08, 40.53], [5.63, 4.08, 38.3], [2.47, 4.08, 38.3], [4.05, 1.81, 38.3], [2.46, 1.82, 36.07], [5.64, 1.81, 36.08], [0.88, 4.08, 36.07], [5.64, 4.08, 33.83], [2.48, 4.09, 33.86], [4.04, 1.83, 33.84], [2.33, 1.82, 31.72], [5.59, 1.77, 31.61], [0.88, 4.09, 31.58], [5.48, 3.98, 29.49], [2.42, 4.16, 29.33], [3.86, 1.79, 29.48], [2.33, 6.35, 49.33], [5.77, 6.34, 49.34], [0.88, 8.61, 49.46], [5.66, 8.61, 47.23], [2.45, 8.61, 47.23], [4.05, 6.35, 47.25], [2.46, 6.35, 44.99], [5.64, 6.35, 44.99], [0.88, 8.61, 44.99], [5.63, 8.61, 42.76], [2.47, 8.61, 42.76], [4.05, 6.35, 42.76], [2.46, 6.35, 40.53], [5.64, 6.35, 40.53], [0.88, 8.61, 40.53], [5.63, 8.61, 38.3], [2.47, 8.61, 38.3], [4.05, 6.35, 38.3], [2.46, 6.35, 36.07], [5.64, 6.35, 36.08], [0.88, 8.61, 36.07], [5.64, 8.61, 33.86], [2.49, 8.62, 33.86], [4.06, 6.34, 33.85], [2.48, 6.33, 31.65], [5.68, 6.39, 31.62], [0.92, 8.61, 31.64], [5.7, 8.78, 29.38], [2.68, 8.68, 29.57], [4.12, 6.33, 29.42]], "relaxed_positions_A": [[1.66, 1.18, 6.54], [2.75, 3.09, 7.8], [1.63, 5.38, 7.5], [0.0, 0.51, 8.42], [4.88, 2.64, 9.15], [0.15, 4.86, 9.8], [1.43, 13.58, 10.57], [3.15, 2.06, 11.25], [1.58, 4.2, 12.09], [3.17, 6.21, 12.68], [4.88, 1.48, 13.38], [6.34, 3.55, 14.08], [4.75, 5.56, 14.67], [3.17, 0.89, 15.48], [1.46, 2.96, 16.18], [3.17, 5.03, 16.88], [4.75, 0.36, 17.7], [6.34, 2.37, 18.29], [4.88, 4.44, 18.99], [6.34, 6.51, 19.69], [1.58, 1.72, 20.27], [3.17, 3.84, 21.09], [1.46, 5.91, 21.79], [6.34, 1.18, 22.49], [4.77, 3.34, 23.31], [0.04, 5.32, 23.94], [1.72, 0.63, 24.63], [3.29, 2.62, 25.36], [1.63, 4.65, 26.01], [0.76, 13.23, 27.12], [5.12, 2.05, 27.22], [6.07, 6.18, 27.78], [4.82, 7.98, 6.54], [5.92, 9.89, 7.8], [4.8, 12.18, 7.5], [3.17, 7.31, 8.42], [1.71, 9.44, 9.15], [3.32, 11.66, 9.8], [4.6, 6.78, 10.57], [6.32, 8.86, 11.25], [4.75, 11.0, 12.09], [6.34, 13.01, 12.68], [1.71, 8.28, 13.38], [3.17, 10.35, 14.08], [1.58, 12.36, 14.67], [6.34, 7.69, 15.48], [4.62, 9.76, 16.18], [6.34, 11.83, 16.88], [1.58, 7.16, 17.7], [3.17, 9.17, 18.29], [1.71, 11.24, 18.99], [3.17, 13.3, 19.69], [4.75, 8.51, 20.27], [6.34, 10.64, 21.09], [4.62, 12.71, 21.79], [3.17, 7.98, 22.49], [1.59, 10.12, 23.25], [3.15, 12.16, 23.87], [4.78, 7.32, 24.63], [6.16, 9.52, 25.08], [4.76, 11.59, 25.8], [3.36, 6.72, 27.05], [1.17, 8.67, 27.16], [2.57, 11.11, 27.64], [2.35, 10.87, 49.41], [5.78, 10.87, 49.41], [0.9, 13.13, 49.53], [5.67, 13.14, 47.3], [2.46, 13.14, 47.31], [4.07, 10.87, 47.33], [2.48, 10.87, 45.06], [5.66, 10.87, 45.06], [0.9, 13.14, 45.06], [5.65, 13.14, 42.83], [2.49, 13.14, 42.83], [4.07, 10.87, 42.83], [2.48, 10.87, 40.61], [5.66, 10.87, 40.61], [0.9, 13.14, 40.61], [5.65, 13.14, 38.38], [2.49, 13.14, 38.38], [4.07, 10.87, 38.38], [2.48, 10.87, 36.15], [5.66, 10.87, 36.15], [0.9, 13.14, 36.15], [5.65, 13.14, 33.93], [2.48, 13.13, 33.93], [4.08, 10.87, 33.98], [2.5, 10.92, 31.74], [5.65, 10.88, 31.75], [0.88, 13.14, 31.73], [5.67, 12.98, 29.41], [2.38, 13.15, 29.4], [4.1, 10.89, 29.65], [2.35, 1.81, 49.41], [5.78, 1.81, 49.41], [0.9, 4.07, 49.53], [5.67, 4.07, 47.3], [2.46, 4.07, 47.31], [4.07, 1.81, 47.33], [2.48, 1.81, 45.06], [5.66, 1.81, 45.06], [0.9, 4.07, 45.06], [5.65, 4.08, 42.83], [2.49, 4.07, 42.83], [4.07, 1.81, 42.83], [2.48, 1.81, 40.61], [5.66, 1.81, 40.61], [0.9, 4.07, 40.61], [5.65, 4.08, 38.38], [2.49, 4.07, 38.38], [4.07, 1.81, 38.38], [2.48, 1.81, 36.15], [5.66, 1.81, 36.15], [0.9, 4.07, 36.15], [5.64, 4.08, 33.89], [2.5, 4.08, 33.91], [4.06, 1.82, 33.89], [2.36, 1.79, 31.75], [5.63, 1.74, 31.65], [0.89, 4.08, 31.61], [5.5, 3.98, 29.53], [2.51, 4.11, 29.45], [3.92, 1.77, 29.51], [2.35, 6.34, 49.41], [5.78, 6.34, 49.41], [0.9, 8.6, 49.53], [5.67, 8.61, 47.3], [2.46, 8.61, 47.31], [4.07, 6.34, 47.33], [2.48, 6.34, 45.06], [5.66, 6.34, 45.06], [0.9, 8.61, 45.06], [5.65, 8.61, 42.83], [2.49, 8.61, 42.83], [4.07, 6.34, 42.83], [2.48, 6.34, 40.61], [5.66, 6.34, 40.61], [0.9, 8.61, 40.61], [5.65, 8.61, 38.38], [2.49, 8.61, 38.38], [4.07, 6.34, 38.38], [2.48, 6.34, 36.15], [5.66, 6.34, 36.15], [0.9, 8.61, 36.15], [5.66, 8.6, 33.91], [2.5, 8.61, 33.91], [4.08, 6.33, 33.9], [2.5, 6.34, 31.68], [5.69, 6.39, 31.65], [0.94, 8.6, 31.66], [5.7, 8.77, 29.4], [2.69, 8.69, 29.58], [4.13, 6.32, 29.43]], "largest_force_eV_per_A": 0.019}, "notes_on_the_results": {"warnings": ["The joined cell has rearranged, moving an atom of Ag in AgAlTe₂ by 2.1 Å, and another search could end elsewhere.", "Alone, the slab of AgAlTe₂ has rearranged, moving an atom of Ag by 1.3 Å. Its bare levels are that slab's, and the work is measured against it."]}, "run_times": ["structure search with the learned potential PET-MAD and D3 (154 atoms): 203 s on 16 vCPUs (AMD EPYC).", "r²SCAN+rVV10 potentials and edges of a bulk crystal in our DFT code, 2 runs (3 to 8 atoms): 5 s each on 16 vCPUs (AMD EPYC).", "HSE06 band edges of a bulk crystal in our DFT code, 2 runs (3 to 8 atoms): 7 to 17 s each on 16 vCPUs (AMD EPYC).", "r²SCAN+rVV10 relaxation of a slab in our DFT code, 5 runs (64 to 154 atoms): 55 to 764 s each on 16 vCPUs (AMD EPYC, Intel Xeon).", "r²SCAN+rVV10 single point of a slab in our DFT code, 5 runs (64 to 154 atoms): 38 to 375 s each on 16 vCPUs (AMD EPYC, Intel Xeon)."]}